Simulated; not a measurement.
{"formula": "MgMn4Pd15", "space_group": "P4/mmm", "property": "plasma frequency and Fermi velocity", "method": {"name": "r²SCAN", "program": "The DFT code and BoltzTraP2 26.3.1", "known_error": "In our tests on 28 metals, its plasma frequencies missed the measured ones by 13% in the median and were mostly too high, most of all in the magnets Fe and FeSn, at 1.7 and 2.6 times the measured."}, "notes": ["The sums over the Fermi surface are at 300 K, without spin–orbit coupling. The plasma frequency is Drude's, unscreened. All electrons are taken to have one mean free path λ, which isn't calculated. Correlations that make electrons heavier are left out.", "These are the figures of the magnetic order that is given, and can change much with that order.", "The remaining notes are on the crystal's structure and ground state.", "r²SCAN can give a metal moments that are too large, or that the real one lacks, and can choose the wrong order."], "caution": "Some of these results are doubtful; see the notes after them.", "values": {"plasma_frequency_eV": 4.17, "rms_fermi_velocity_1e5_m_per_s": 3.4, "resistivity_times_mean_free_path_1e-16_ohm_m2": 12.1, "lowest_plasma_frequency_eV": 3.3, "highest_plasma_frequency_eV": 4.55, "resistivity_times_mean_free_path_along_best_axis_1e-16_ohm_m2": 10.3, "resistivity_times_mean_free_path_along_worst_axis_1e-16_ohm_m2": 18.7}, "structure": {"cell": {"a": 3.905, "c": 19.561}, "sites": [["Mg", "1a", 0, 0, 0], ["Mn", "2g", 0, 0, 0.2009], ["Mn", "2g", 0, 0, 0.4004], ["Pd", "1c", 0.5, 0.5, 0], ["Pd", "2e", 0, 0.5, 0.5], ["Pd", "2h", 0.5, 0.5, 0.2013], ["Pd", "2h", 0.5, 0.5, 0.4004], ["Pd", "4i", 0, 0.5, 0.1018], ["Pd", "4i", 0, 0.5, 0.3008]], "relaxed_in": "r²SCAN", "starting_structure": "a guess, made by putting other elements into another crystal's structure, and relaxing or resizing it with learned potentials"}, "ground_state": {"method": "r²SCAN", "program": "dft", "energy_above_hull_meV_per_atom": 2, "magnetic_order": "antiferromagnetic"}, "notes_on_the_results": {"notes": ["The plasma frequency is 4.55 eV in the ab plane and 3.30 along c, with a root mean square of 4.17. On their own k-mesh, these sums have 0.86 states per eV and atom at the Fermi level.", "The resistivity times λ is 10.3 × 10⁻¹⁶ Ω m² in the ab plane and 18.7 along c, with a harmonic mean of 12.1.", "A check of the slopes at some points suggests that the interpolation makes the plasma frequency about 4% too low."]}, "run_times": {"this_property": ["r²SCAN single point with band energies, 149 runs (20 atoms, 864 k-points, spin-polarised): from 92 s (bands at 44 k-points) to 12 min (bands at 233 k-points) on 16 vCPUs, summing to 10 h.", "BoltzTraP2, band interpolation and Boltzmann transport, 6 runs (20 atoms, 30 bands): from 7 s (84 irreducible k-points) to 2.2 min (3,125 irreducible k-points) on 4 vCPUs (AMD EPYC), summing to 3.5 min.", "BoltzTraP2, band interpolation and Boltzmann transport, 2 runs (20 atoms, 30 bands): 5.8 min (8,330 irreducible k-points) and 31 min (17,019 irreducible k-points) on 32 vCPUs.", "Together these used 180 vCPU-hours."]}}